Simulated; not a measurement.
{"property": "nucleation of a metal on a surface: a small cluster, flat against heaped", "metal": "Co", "atoms": 5, "substrate": "monolayer 1T-PtSe₂", "series": ["Co clusters on monolayer 1T-PtSe₂, by the number of atoms", "Clusters of 5 atoms on monolayer 1T-PtSe₂, by the metal", "Clusters of 5 Co atoms, by the substrate"], "slab": "It's one free-standing layer. Its cell has 48 atoms.", "method": "Plane-wave PAW DFT, with a dipole correction, a 2×2 k-mesh and 0.03 eV of Gaussian smearing, from which the energies are extrapolated to none. r²SCAN+rVV10 (cutoff 570 eV) chose the structures. PBEsol (420 eV) and rev-vdW-DF2 (420 eV) relaxed those again wherever they give a value, with no wider search. Each of these has its own lattice constant. In the DFT code each final energy had a search for lower electronic states with collinear spins, which doesn't try every magnetic order. There is no spin–orbit, zero-point or thermal term, and no vibrations were calculated. The free atom is in each method's lowest state, which needn't be the real atom's.", "search": "The learned potentials PET-MAD-S v1.6.0 and PET-OMat-S v1.0.0 (with D3) and a third one relaxed 550 random, grown and altered starts, some of them as deep as the lone adatom, and any that split or came within 4.3 Å of its periodic image was dropped. r²SCAN+rVV10 at 450 eV on a 1×1 k-mesh shifted off Γ began to relax 34 of their low structures, and went on with 10, of which 4 had the full settings. A potential also chose some of the relaxations' steps, but every structure here ends on DFT's own forces (at most 0.06 eV/Å, or 0.08 in the other relaxed methods). The lone adatom was relaxed from a structure that another search had found. The lone adatom was relaxed from a structure that another search had found.", "definitions": "A cluster is heaped if an atom sits on top of others, or stands over 1.2 Å above one and clearly further from the slab, so an upright one counts. Any other is called flat, and can be tilted, puckered or even three-dimensional. Either may be a saddle. One under which a bond of the slab has parted counts apart, as reacted. Reactions, alloying and defects weren't searched for. But for their difference, the energies are of the lower of flat and heaped, and a positive binding is a gain.", "known_errors": "This method missed our own marks against measurements. In r²SCAN+rVV10, dimers' binding on metals had a median error of 47% (0.09 eV; always guessing the measured median gives 34%), too strong in 6 of 14, with the right sign in 10 of 11 changes over 0.1 eV. Lone atoms' binding, nearly all on metals, had a median error of 26% (0.53 eV; always guessing the measured median gives 15%), too strong in 21 of 26, with the right sign in 48 of 62 changes over 0.1 eV. Whether the flat cluster of six is the lower gave the observed wetting in 50 of 59 pairs, and wrongly said 'wets' in 9 and 'does not wet' in 0, while guessing that metals alone are wetted gets 50. No nitride, silica or passivated face was among these. A search of twice the effort from another seed, on 25 random pairs of this sort, ended over 0.1 eV lower for 8 of 129 structures and as much higher for 1 (by at most 1.2 eV, or 11% of that one's binding against free atoms). It found 6 forms that the first hadn't, and missed 3. With a denser mesh (and a metal one layer thicker) or a wider sheet, the binding per atom of 12 clusters of four against free atoms moved by at most 0.09 eV (2%). Heaped less flat moved by at most 0.11 eV (10% of its mean size), but for one case whose new search missed the lowest heap, by 2.0 eV.", "doubts": ["Some of these results are doubtful; see the notes after them."], "note": "Its flat form's atoms differ in height by 1.6 Å, so that form isn't a level layer.", "energies_eV": {"heaped less flat, for the whole cluster (positive if flat is lower)": {"r²SCAN+rVV10": 0.07, "PBEsol": 0.15}, "binding per atom, against lone adatoms": {"r²SCAN+rVV10": 0.37}, "binding of the last atom, against a lone adatom": {"r²SCAN+rVV10": 0.63}, "energy per atom over the bulk metal": {"r²SCAN+rVV10": 1.99, "PBEsol": 2.03}, "binding per atom, against free atoms": {"r²SCAN+rVV10": 2.9, "PBEsol": 3.79}, "binding against two clusters, of 3 and 2 atoms": {"r²SCAN+rVV10": 1.41}}, "agreement_on_the_sign": {"heaped less flat, for the whole cluster (positive if flat is lower)": "all 2 methods agree"}, "changes_of_form": ["In rev-vdW-DF2 the flat cluster reacted with the surface."], "reacted_over_the_lowest_intact_in_r²SCAN+rVV10_eV": -6.11, "structures_in_r²SCAN+rVV10": {"surface_cell_ang": [[14.74, 0.0], [7.37, 12.76]], "flat": {"shape": "three-dimensional", "raised_atoms": 0, "distances_between_neighbours_ang": [2.32, 2.33, 2.42, 2.44, 2.44, 2.47, 2.52], "each_atom's_nearest_in_the_slab_ang": ["Se 2.31, Se 2.44, Se 2.48", "Se 2.41, Se 2.42", "Se 2.41, Se 2.44, Se 2.44, Pt 2.56", "Se 2.55", "Se 2.45, Se 2.57"], "heights_over_the_clean_slab's_highest_atom_but_H_ang": [1.26, 1.4, 1.06, 2.68, 1.79], "largest_move_of_a_slab_atom_but_H_ang": 0.53, "bader_charge_e": 1.54, "atoms'_Hirshfeld_moments_muB": [1.9, 2.0, 1.8, 2.2, 2.1], "moment_of_the_cell_muB": 11.0, "highest_filled_and_lowest_empty_level_on_the_mesh_from_the_vacuum_eV": [-4.44, -4.34], "binding_within_the_cluster_lifted_off_and_frozen_eV": 9.3, "binding_of_that_frozen_cluster_to_the_slab_eV": 5.2, "distance_to_its_periodic_image_ang": 10.6, "atoms_from_its_middle_ang": ["Co 0.86 1.95 -0.38", "Co -1.47 1.22 -0.24", "Co -0.83 -1.14 -0.58", "Co 0.28 0.08 1.04", "Co 1.16 -2.10 0.15"], "nearest_slab_atoms_ang": ["Se 1.24 -0.14 -1.30", "Se -0.90 3.13 -1.60", "Se -2.85 -0.23 -1.59", "Se -1.06 -3.34 -1.62", "Se 2.67 3.11 -1.61", "Pt -1.10 -1.27 -3.13", "Se 2.65 -3.29 -1.57", "Pt 0.88 2.04 -3.05", "Pt -2.81 1.98 -2.89"]}, "heaped": {"shape": "three-dimensional", "raised_atoms": 1, "distances_between_neighbours_ang": [2.3, 2.32, 2.35, 2.36, 2.37, 2.37, 2.43, 3.12], "each_atom's_nearest_in_the_slab_ang": ["Se 2.55, Se 2.81", "Se 2.51, Se 2.52", "Se 2.33, Se 2.47, Se 2.51", "Se 3.12", "Se 2.36, Se 2.54, Se 2.56"], "heights_over_the_clean_slab's_highest_atom_but_H_ang": [1.81, 1.69, 1.1, 2.86, 1.3], "largest_move_of_a_slab_atom_but_H_ang": 0.28, "bader_charge_e": 1.25, "atoms'_Hirshfeld_moments_muB": [2.2, 2.0, 1.9, 2.2, 1.9], "moment_of_the_cell_muB": 10.5, "work_function_eV": 4.3, "binding_within_the_cluster_lifted_off_and_frozen_eV": 9.77, "binding_of_that_frozen_cluster_to_the_slab_eV": 4.67, "distance_to_its_periodic_image_ang": 11.4, "atoms_from_its_middle_ang": ["Co 1.28 1.23 0.06", "Co -1.14 1.23 -0.06", "Co 1.47 -1.02 -0.65", "Co 0.03 -0.40 1.10", "Co -1.64 -1.04 -0.45"], "nearest_slab_atoms_ang": ["Se -0.16 -0.04 -1.99", "Se 1.80 -3.20 -1.77", "Se 3.55 -0.19 -1.79", "Se -1.83 2.98 -1.73", "Se -1.89 -3.22 -1.74", "Se 1.72 2.98 -1.74", "Se -3.67 -0.19 -1.76", "Pt 1.85 -1.22 -3.35", "Pt -1.93 -1.20 -3.30"]}, "reacted": {"shape": "planar", "distances_between_neighbours_ang": [2.49, 2.49, 2.56, 2.56, 2.79, 2.79, 2.81], "each_atom's_nearest_in_the_slab_ang": ["Se 2.31, Se 2.31, Se 2.37", "Se 2.32, Se 2.52, Se 2.55, Pt 2.60, Pt 2.65", "Se 2.42, Se 2.61, Se 2.61, Pt 2.67, Pt 2.67", "Se 2.32, Se 2.52, Se 2.55, Pt 2.60, Pt 2.65", "Se 2.31, Se 2.31, Se 2.37"], "heights_over_the_clean_slab's_highest_atom_but_H_ang": [-0.57, -0.51, -0.55, -0.51, -0.57], "slab_bonds_parted": {"Pt–Se": 7}, "largest_move_of_a_slab_atom_but_H_ang": 1.5, "bader_charge_e": 3.03, "atoms'_Hirshfeld_moments_muB": [2.0, 2.0, 2.1, 2.0, 2.0], "moment_of_the_cell_muB": 11.0, "highest_filled_and_lowest_empty_level_on_the_mesh_from_the_vacuum_eV": [-5.02, -4.78], "distance_to_its_periodic_image_ang": 9.2, "atoms_from_its_middle_ang": ["Co 2.10 -2.01 -0.03", "Co -0.38 -1.84 0.03", "Co 0.77 0.44 -0.01", "Co -1.79 0.59 0.03", "Co -0.69 2.82 -0.03"], "nearest_slab_atoms_ang": ["Se 3.18 -0.15 0.79", "Se 1.46 2.83 0.79", "Se -2.82 2.76 0.86", "Se 0.98 -3.83 0.86", "Se -0.62 -0.36 1.81", "Se -0.78 3.79 -2.19", "Se 2.90 -2.57 -2.19", "Se -0.99 -2.70 -2.26", "Se -2.84 0.49 -2.26", "Pt -2.79 -1.61 -0.92", "Pt -0.53 1.24 -2.20", "Pt 0.81 -1.08 -2.20", "Pt 4.76 -1.47 -0.78", "Pt 1.10 4.86 -0.77", "Pt 3.13 1.81 -0.79", "Pt -2.63 4.83 -0.71", "Pt 2.87 -4.69 -0.71", "Se -2.71 -3.63 0.55", "Se -4.50 -0.53 0.55", "Pt -0.81 -4.71 -0.70", "Pt -4.48 1.65 -0.70", "Se 1.78 1.03 -2.76", "Se -0.75 5.91 0.56", "Se 4.74 -3.61 0.56"]}}, "lone_adatom": {"binding_against_the_free_atom_eV": {"r²SCAN+rVV10": 2.53}, "in_r²SCAN+rVV10": {"each_atom's_nearest_in_the_slab_ang": ["Se 2.31, Se 2.45, Se 2.46, Pt 2.48"], "heights_over_the_clean_slab's_highest_atom_but_H_ang": [0.85], "largest_move_of_a_slab_atom_but_H_ang": 0.62, "bader_charge_e": 0.62, "atoms'_Hirshfeld_moments_muB": [2.1], "moment_of_the_cell_muB": 3.0, "highest_filled_and_lowest_empty_level_on_the_mesh_from_the_vacuum_eV": [-4.87, -4.55]}}, "free_atom's_unpaired_electrons": {"r²SCAN+rVV10": 3.0, "PBEsol": 3.0, "rev-vdW-DF2": 3.0, "HSE06+D3(BJ)": 3.0}, "bulk_metal_cohesive_energy_eV": {"r²SCAN+rVV10": 4.89, "PBEsol": 5.82, "rev-vdW-DF2": 5.17}, "fcc_Co_over_the_hcp_that_is_the_reference_eV": {"r²SCAN+rVV10": -0.04, "PBEsol": 0.02, "rev-vdW-DF2": 0.02}, "clean_slab_in_r²SCAN+rVV10": {"band_edges_from_the_vacuum_on_a_3x3_mesh_through_Gamma_eV": [-5.95, -4.36]}, "other_runs": "Those of the lone adatom, the clean slab and the other references are in this pair's record of two atoms, and each smaller cluster's in its own.", "notes_on_the_results": {"doubts": ["With 2, 3, 4 and 5 Co a reacted structure lies lower in r²SCAN+rVV10, so the intact ones that the energies use are only metastable.", "The program questioned the state or energy of the heaped cluster of 4 in HSE06+D3(BJ) (dispersion_reference_change, excitonic_instability), the flat cluster in PBEsol (unconfirmed_state) and the heaped cluster in PBEsol (unconfirmed_state)."]}, "run_times": ["relaxations with a learned potential, and not DFT, 5 runs (53 atoms): 1 to 20 s each on one shared H100.", "search for a cluster's structures on the learned potential PET-MAD-S v1.6.0 (53 atoms): 288 s on 8 vCPUs (Intel Xeon).", "search for a cluster's structures on the learned potential PET-OMat-S v1.0.0 (53 atoms): 277 s on 8 vCPUs (Intel Xeon).", "r²SCAN+rVV10 points of a first look at a cluster, in the DFT code, 8 runs (53 atoms): 267 to 875 s each on 8 vCPUs (AMD EPYC, AMD EPYC 9755, Intel Xeon).", "r²SCAN+rVV10 points of a first look at a cluster (first steps chosen on PET-MAD-S v1.6.0, corrected to them), in the DFT code, 8 runs (53 atoms): 226 to 745 s each on 8 vCPUs (AMD EPYC, AMD EPYC 9755, Intel Xeon).", "r²SCAN+rVV10 points of a first look at a cluster (first steps chosen on PET-OMat-S v1.0.0, corrected to them), in the DFT code, 9 runs (53 atoms): 210 to 618 s each on 8 vCPUs (AMD EPYC, Intel Xeon).", "r²SCAN+rVV10 points that relax a cluster (first steps chosen on PET-OMat-S v1.0.0, corrected to them), in the DFT code, 5 runs (53 atoms): 431 to 1,900 s each on 8 vCPUs (AMD EPYC, Intel Xeon).", "r²SCAN+rVV10 points that relax a cluster, in the DFT code, 3 runs (53 atoms): 266 to 1,671 s each on 8 vCPUs (AMD EPYC, Intel Xeon).", "r²SCAN+rVV10 points that relax a cluster (first steps chosen on PET-MAD-S v1.6.0, corrected to them), in the DFT code (53 atoms): 961 s on 8 vCPUs (Intel Xeon).", "r²SCAN+rVV10 points that relax a cluster, with the search for lower states (first steps chosen on PET-OMat-S v1.0.0, corrected to them), in the DFT code, 3 runs (53 atoms): 5,177 to 5,938 s each on 16 vCPUs (AMD EPYC 9755, Intel Xeon).", "r²SCAN+rVV10 points that relax a cluster, with the search for lower states, in the DFT code (53 atoms): 4,266 s on 16 vCPUs (Intel Xeon).", "search for a cluster's structures at the lone adatom's depth, on the learned potential PET-MAD-S v1.6.0 (53 atoms): 100 s on 16 vCPUs (AMD EPYC).", "search for a cluster's structures at the lone adatom's depth, on the learned potential PET-OMat-S v1.0.0 (53 atoms): 81 s on 16 vCPUs (AMD EPYC).", "r²SCAN+rVV10 points of a first look at a cluster (first steps chosen on PET-MAD-S v1.6.0, corrected to them), in the DFT code, 4 runs (53 atoms): 21 to 31 s each on one H100.", "r²SCAN+rVV10 points of a first look at a cluster (first steps chosen on PET-OMat-S v1.0.0, corrected to them), in the DFT code, 5 runs (53 atoms): 25 to 32 s each on one H100.", "r²SCAN+rVV10 points that relax a cluster (first steps chosen on PET-OMat-S v1.0.0, corrected to them), in the DFT code (53 atoms): 36 s on one H100.", "PBEsol points that relax a cluster, with the search for lower states (first steps chosen on PET-OMat-S v1.0.0, corrected to them), in the DFT code, 2 runs (53 atoms): 932 to 1,082 s each on 16 vCPUs (AMD EPYC, Intel Xeon).", "rev-vdW-DF2 points that relax a cluster, with the search for lower states (first steps chosen on PET-OMat-S v1.0.0, corrected to them), in the DFT code, 2 runs (53 atoms): 778 to 936 s each on 16 vCPUs (AMD EPYC, Intel Xeon).", "rev-vdW-DF2 points that relax a cluster, with the search for lower states, in the DFT code (53 atoms): 801 s on 16 vCPUs (AMD EPYC).", "r²SCAN+rVV10 single points of a cluster lifted off its slab, with the search for lower states, in the DFT code, 2 runs (5 atoms): 1,199 to 1,269 s each on 8 vCPUs (AMD EPYC 9755, Intel Xeon)."]}